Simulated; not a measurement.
{"material": "C2/m Sb₂AsS₂(20-1) on Cmcm Sr₂Ta₂O₇(010)", "family": "junctions of semiconductors and insulators", "design": {"substrate": "Sr2Ta2O7", "film": "Sb2AsS2", "fit": 1}, "method": "One abrupt interface between two stoichiometric slabs in vacuum, at 0 K, with the film strained to the substrate. Indices are on the axes of each space group's standard setting. Each crystal was relaxed beforehand in r²SCAN+rVV10 in VASP. The learned potential PET-MAD ranked its faces and endings, and with D3 chose the arrangement, and but for magnetic metals and some other magnets set the film's thinning and inner displacements and each slab's far face, which DFT holds as they are. r²SCAN+rVV10 in our DFT code (PAW, 480 eV, dipole correction) relaxed up to 6 Å on each side of the interface, and the same atoms of each slab alone, for up to three pairs of endings. The values are those of the pair with the highest work of separation less the cost of its two cuts, which is the potential's less what the bare slabs gain in DFT. Band edges are those of the unstrained bulk crystals in HSE06, plus any spin–orbit shift from r²SCAN in VASP, lined up by the atoms' potentials in each slab's middle, and followed to the interface along any field there.", "check_against_measurements": {"summary": "The valence offsets were compared with published measurements on 103 pairs, whatever face was measured, and the conduction offsets on 40, many of them derived from measured gaps. They were 0.91 and 0.93 eV off (root mean square). Half of the valence offsets were within 0.38 eV, but 19 missed by over 1 eV, and the worst by 3.9 eV. Sorted afterwards, those with a face that is said to be made neutral by a partly filled plane, or with a warning of a field, did no better than predicting no change, and those with a gap of over 6 eV were about 1.2 eV off. The work and the dipole are unchecked. About a fifth of the library was added after this comparison: most of its magnets, ordered alloys and semimetals, every crystal of over 24 atoms, and those with Pr, Nd or a noble gas.", "properties": {"valence offset": {"bar": "missed, with a mean error in a change of 0.92 eV, against a bar of 0.35 and 1.76 for predicting no change", "least_change_taken_as_resolved": "0.95 eV"}, "conduction offset": {"bar": "missed, with a mean error in a change of 0.70 eV, against a bar of 0.35 and 1.42 for predicting no change", "least_change_taken_as_resolved": "0.95 eV"}}}, "known_limit": "Our DFT code often warns that a k-mesh, which is shifted off Γ, lacks the crystal's symmetry. For 107 bulk crystals with that warning, the HSE06 gaps were within 0.1 eV of VASP's. Its effect on the slabs is untested.", "warnings": ["Nothing tests how far the two crystals would react in time, or whether this interface could be grown. Other faces, endings or oxygen contents can give very different values."], "substrate": {"formula": "Sr2Ta2O7", "space_group": "Cmcm", "lattice_lengths_A": [3.955, 27.185, 5.689], "face": "(010)", "cells_in_the_ending": 1, "outer_planes_before_relaxing": "SrO₂, TaO at 1.6 Å", "on_the_relaxed_bare_face": "each element's outermost atom lies at a depth of 0.0 Å for O, 0.5 Å for Sr and 1.2 Å for Ta", "hse06_gap_eV": 4.36, "r2scan_rvv10_gap_without_spin_orbit_coupling_eV": 3.43, "spin_orbit_coupling_included": true, "bare_ionisation_energy_eV": 7.56, "bare_electron_affinity_eV": 3.2}, "film": {"formula": "Sb2AsS2", "space_group": "C2/m", "lattice_lengths_A": [10.871, 3.943, 12.561], "face": "(20-1)", "cells_in_the_ending": 1, "outer_planes_before_relaxing": "Sb₂AsS, S at 0.5 Å, SbAsS₂ at 2.6 Å, Sb at 2.9 Å", "on_the_relaxed_bare_face": "each element's outermost atom lies at a depth of 0.0 Å for Sb, 0.2 Å for As and 0.2 Å for S", "note": "The lattice lengths are the unstrained crystal's, and the bare levels the strained film's.", "hse06_gap_eV": 0.61, "r2scan_rvv10_gap_without_spin_orbit_coupling_eV": 0.35, "spin_orbit_coupling_included": true, "bare_ionisation_energy_eV": 4.52, "bare_electron_affinity_eV": 3.91}, "fit": "2 cells of Sb₂AsS₂(20-1) on 4 of Sr₂Ta₂O₇(010), with [010] along [100], in 90.0 Å² and 276 atoms; the film is strained by +0.3% and −0.5% in the plane and +0.1% along its normal", "values": {"valence_offset_eV": 2.55, "conduction_offset_eV": -1.2, "work_of_separation_J_per_m2": 0.51, "shortest_distance_across_A": 2.99, "interface_dipole_eV": -0.49, "alignment": "straddling (type I), with the lower conduction edge in Sb₂AsS₂ and the higher valence edge in Sb₂AsS₂"}, "standard_errors": {}, "definitions": {"valence_offset_eV": "The film's valence edge less the substrate's.", "conduction_offset_eV": "The film's conduction edge less the substrate's.", "work_of_separation_J_per_m2": "The energy to part the interface into two relaxed slabs, with the film still strained.", "shortest_distance_across_A": "The shortest distance between an atom of the substrate and one of the film.", "interface_dipole_eV": "How far joining raises the film's levels against the substrate's, from where a common vacuum level puts them."}, "search": ["the learned potential PET-MAD, with D3's dispersion, relaxed 32 placings, and has a work of separation of 0.54 J/m² for this one", "Sr₂Ta₂O₇ ends, before relaxing and in one cell of its face, in SrO₂, TaO at 1.6 Å", "Sb₂AsS₂ ends, before relaxing and in one cell of its face, in Sb₂AsS, S at 0.5 Å, SbAsS₂ at 2.6 Å, Sb at 2.9 Å"], "other_endings": [], "bonding": "shortest distance across 2.99 Å (Sb–O, the film's atom first); contacts within 1.17 times their covalent radii and 0.7 Å of both atoms' shortest: S–Sr 2.2 per nm² at 3.13–3.23 Å, As–Sr 2.2 per nm² at 3.22–3.33 Å", "structure": {"cell_A": [[3.955, 0.0, 0.0], [0.0, 22.757, 0.0], [0.0, 0.0, 67.2]], "symbols": "Sr O O Ta O O O Ta Sr O O O O Sr Ta O O O Ta O O Sr Sr O O Ta O O O Ta Sr O O O O Sr Ta O O O Ta O O Sr Sr O O Ta O O O Ta Sr O O O O Sr Ta O O O Ta O O Sr Sr O O Ta O O O Ta Sr O O O O Sr Ta O O O Ta O O Sr Sr O O Ta O O O Ta Sr O O O O Sr Ta O O O Ta O O Sr Sr O O Ta O O O Ta Sr O O O O Sr Ta O O O Ta O O Sr Sr O O Ta O O O Ta Sr O O O O Sr Ta O O O Ta O O Sr Sr O O Ta O O O Ta Sr O O O O Sr Ta O O O Ta O O Sr Sb S As Sb S S Sb As S Sb Sb S As Sb S S Sb As S Sb Sb S As Sb S S Sb As S Sb Sb S As Sb S S Sb As S Sb Sb S As Sb S S Sb As S Sb Sb S As Sb S S Sb As S Sb Sb S As Sb S S Sb As S Sb Sb S As Sb S S Sb As S Sb Sb S As Sb S S Sb As S Sb Sb S As Sb S S Sb As S Sb", "substrate_atoms": 176, "positions_from_the_learned_potential_A": [[0.0, 4.26, 8.13], [1.98, 2.86, 7.63], [1.98, 22.73, 7.64], [1.98, 1.42, 8.75], [0.0, 1.42, 9.11], [1.97, 2.82, 10.47], [1.98, 0.03, 10.48], [1.98, 4.27, 11.7], [0.01, 1.42, 11.71], [0.0, 4.27, 11.91], [1.98, 2.84, 13.19], [1.98, 0.0, 13.19], [3.95, 1.42, 14.47], [3.95, 4.27, 14.64], [1.98, 1.42, 14.69], [1.98, 2.89, 15.89], [1.98, 5.64, 15.89], [3.95, 4.27, 17.25], [1.98, 4.27, 17.54], [1.98, 2.91, 18.81], [1.98, 5.63, 18.81], [3.95, 1.42, 18.98], [1.98, 4.27, 20.99], [0.0, 2.78, 21.16], [0.0, 0.06, 21.16], [0.0, 1.42, 22.43], [1.98, 1.42, 22.72], [3.95, 2.8, 24.08], [3.95, 0.05, 24.08], [0.0, 4.27, 25.28], [1.98, 1.42, 25.33], [1.98, 4.27, 25.5], [0.0, 2.84, 26.78], [0.0, 0.0, 26.78], [1.98, 1.41, 28.08], [1.98, 4.28, 28.24], [0.0, 1.42, 28.27], [0.0, 2.88, 29.47], [3.95, 5.63, 29.47], [1.98, 4.22, 30.85], [0.0, 4.28, 31.17], [3.95, 2.8, 32.26], [0.03, 5.65, 32.39], [1.99, 1.38, 31.78], [0.0, 9.95, 8.13], [1.98, 8.55, 7.63], [1.98, 5.66, 7.64], [1.98, 7.11, 8.75], [0.0, 7.11, 9.11], [1.97, 8.51, 10.47], [1.98, 5.72, 10.48], [1.98, 9.96, 11.7], [0.01, 7.11, 11.71], [0.0, 9.96, 11.91], [1.98, 8.53, 13.19], [1.98, 5.69, 13.19], [3.95, 7.11, 14.47], [3.95, 9.96, 14.64], [1.98, 7.11, 14.69], [1.98, 8.58, 15.89], [1.98, 11.33, 15.89], [3.95, 9.96, 17.25], [1.98, 9.96, 17.54], [1.98, 8.6, 18.81], [1.98, 11.32, 18.81], [3.95, 7.11, 18.98], [1.98, 9.96, 20.99], [0.0, 8.47, 21.16], [0.0, 5.75, 21.16], [0.0, 7.11, 22.43], [1.98, 7.11, 22.72], [3.95, 8.49, 24.08], [3.95, 5.74, 24.08], [0.0, 9.96, 25.28], [1.98, 7.11, 25.33], [1.98, 9.96, 25.5], [0.0, 8.53, 26.78], [0.0, 5.69, 26.78], [1.98, 7.12, 28.07], [1.97, 9.95, 28.25], [3.95, 7.11, 28.29], [3.95, 8.61, 29.47], [3.95, 11.39, 29.54], [1.97, 9.98, 30.88], [3.95, 9.89, 31.21], [3.94, 8.51, 32.42], [3.94, 11.33, 32.36], [1.98, 7.07, 32.75], [0.0, 15.64, 8.13], [1.98, 14.24, 7.63], [1.98, 11.35, 7.64], [1.98, 12.8, 8.75], [0.0, 12.8, 9.11], [1.97, 14.2, 10.47], [1.98, 11.41, 10.48], [1.98, 15.65, 11.7], [0.01, 12.8, 11.71], [0.0, 15.65, 11.91], [1.98, 14.22, 13.19], [1.98, 11.38, 13.19], [3.95, 12.8, 14.47], [3.95, 15.65, 14.64], [1.98, 12.8, 14.69], [1.98, 14.27, 15.89], [1.98, 17.02, 15.89], [3.95, 15.65, 17.25], [1.98, 15.65, 17.54], [1.98, 14.29, 18.81], [1.98, 17.01, 18.81], [3.95, 12.8, 18.98], [1.98, 15.65, 20.99], [0.0, 14.16, 21.16], [0.0, 11.44, 21.16], [0.0, 12.8, 22.43], [1.98, 12.8, 22.72], [3.95, 14.18, 24.08], [3.95, 11.43, 24.08], [0.0, 15.65, 25.28], [1.98, 12.8, 25.33], [1.98, 15.65, 25.5], [0.0, 14.22, 26.78], [0.0, 11.38, 26.78], [1.98, 12.79, 28.08], [1.97, 15.66, 28.24], [3.95, 12.8, 28.27], [3.95, 14.27, 29.47], [0.0, 17.02, 29.49], [1.98, 15.62, 30.85], [3.95, 15.67, 31.18], [0.01, 14.16, 32.23], [3.93, 17.0, 32.45], [1.97, 12.75, 31.74], [0.0, 21.32, 8.13], [1.98, 19.93, 7.63], [1.98, 17.04, 7.64], [1.98, 18.49, 8.75], [0.0, 18.49, 9.11], [1.97, 19.89, 10.47], [1.98, 17.1, 10.48], [1.98, 21.34, 11.7], [0.01, 18.49, 11.71], [0.0, 21.34, 11.91], [1.98, 19.91, 13.19], [1.98, 17.07, 13.19], [3.95, 18.49, 14.47], [3.95, 21.34, 14.64], [1.98, 18.49, 14.69], [1.98, 19.96, 15.89], [1.98, 22.71, 15.89], [3.95, 21.34, 17.25], [1.98, 21.34, 17.54], [1.98, 19.97, 18.81], [1.98, 22.7, 18.81], [3.95, 18.49, 18.98], [1.98, 21.34, 20.99], [0.0, 19.85, 21.16], [0.0, 17.13, 21.16], [0.0, 18.49, 22.43], [1.98, 18.49, 22.72], [3.95, 19.86, 24.08], [3.95, 17.12, 24.08], [0.0, 21.34, 25.28], [1.98, 18.49, 25.33], [1.98, 21.34, 25.5], [0.0, 19.91, 26.78], [0.0, 17.07, 26.78], [1.98, 18.49, 28.07], [1.98, 21.33, 28.25], [3.95, 18.49, 28.29], [0.01, 19.99, 29.46], [0.01, 0.01, 29.54], [1.99, 21.37, 30.87], [0.01, 21.27, 31.19], [0.02, 19.87, 32.37], [0.02, 22.71, 32.35], [1.98, 18.45, 32.75], [3.25, 19.47, 59.57], [1.26, 22.34, 59.4], [1.27, 17.66, 59.39], [1.26, 12.95, 59.38], [3.24, 14.78, 59.14], [3.25, 20.18, 57.22], [1.26, 22.03, 56.98], [1.27, 17.3, 56.99], [1.27, 12.64, 56.96], [3.24, 15.49, 56.75], [1.27, 19.34, 54.22], [3.25, 22.23, 53.97], [3.25, 17.54, 53.96], [3.25, 12.85, 53.95], [1.27, 14.68, 53.69], [1.27, 20.05, 51.83], [3.25, 21.87, 51.55], [3.25, 17.18, 51.54], [3.25, 12.49, 51.53], [1.27, 15.38, 51.29], [3.25, 19.23, 48.78], [1.27, 22.12, 48.53], [1.27, 17.43, 48.52], [1.27, 12.74, 48.51], [3.25, 14.57, 48.25], [3.25, 19.94, 46.38], [1.27, 21.76, 46.11], [1.27, 17.07, 46.1], [1.27, 12.38, 46.09], [3.25, 15.27, 45.85], [1.27, 19.12, 43.34], [3.25, 22.01, 43.09], [3.25, 17.31, 43.08], [3.25, 12.63, 43.07], [1.27, 14.46, 42.81], [1.27, 19.83, 40.94], [3.25, 21.65, 40.67], [3.25, 16.96, 40.66], [3.25, 12.27, 40.65], [1.27, 15.16, 40.4], [3.24, 19.0, 37.88], [1.16, 21.84, 37.56], [1.27, 17.18, 37.72], [1.43, 12.43, 37.65], [3.32, 14.28, 37.46], [3.17, 19.66, 35.46], [0.89, 21.6, 35.12], [1.3, 16.73, 35.36], [1.34, 12.19, 35.18], [3.29, 14.93, 35.08], [1.27, 8.1, 59.57], [3.24, 10.96, 59.4], [3.25, 6.29, 59.39], [3.24, 1.57, 59.38], [1.26, 3.4, 59.14], [1.27, 8.81, 57.22], [3.24, 10.65, 56.98], [3.25, 5.92, 56.99], [3.25, 1.26, 56.96], [1.27, 4.11, 56.75], [3.25, 7.97, 54.22], [1.27, 10.85, 53.97], [1.27, 6.16, 53.96], [1.27, 1.48, 53.95], [3.25, 3.3, 53.69], [3.25, 8.67, 51.83], [1.27, 10.49, 51.55], [1.27, 5.81, 51.54], [1.27, 1.11, 51.53], [3.25, 4.0, 51.29], [1.27, 7.85, 48.78], [3.25, 10.74, 48.53], [3.25, 6.05, 48.52], [3.25, 1.36, 48.51], [1.27, 3.19, 48.25], [1.27, 8.56, 46.38], [3.25, 10.38, 46.11], [3.25, 5.69, 46.1], [3.25, 1.0, 46.09], [1.27, 3.89, 45.85], [3.25, 7.74, 43.34], [1.27, 10.63, 43.09], [1.27, 5.94, 43.08], [1.27, 1.25, 43.07], [3.25, 3.08, 42.81], [3.25, 8.45, 40.94], [1.27, 10.27, 40.67], [1.27, 5.58, 40.66], [1.27, 0.89, 40.65], [3.25, 3.78, 40.4], [1.26, 7.61, 37.9], [3.34, 10.47, 37.58], [3.23, 5.79, 37.71], [3.05, 1.05, 37.63], [1.18, 2.91, 37.41], [1.34, 8.32, 35.49], [3.51, 10.23, 35.13], [3.21, 5.41, 35.33], [3.15, 0.81, 35.18], [1.22, 3.6, 35.04]], "relaxed_positions_A": [[0.0, 4.26, 8.13], [1.98, 2.86, 7.63], [1.98, 22.73, 7.64], [1.98, 1.42, 8.75], [0.0, 1.42, 9.11], [1.97, 2.82, 10.47], [1.98, 0.03, 10.48], [1.98, 4.27, 11.7], [0.01, 1.42, 11.71], [0.0, 4.27, 11.91], [1.98, 2.84, 13.19], [1.98, 0.0, 13.19], [3.95, 1.42, 14.47], [3.95, 4.27, 14.64], [1.98, 1.42, 14.69], [1.98, 2.89, 15.89], [1.98, 5.64, 15.89], [3.95, 4.27, 17.25], [1.98, 4.27, 17.54], [1.98, 2.91, 18.81], [1.98, 5.63, 18.81], [3.95, 1.42, 18.98], [1.98, 4.27, 20.99], [0.0, 2.78, 21.16], [0.0, 0.06, 21.16], [0.0, 1.42, 22.43], [1.98, 1.42, 22.72], [3.95, 2.8, 24.08], [3.95, 0.05, 24.08], [0.0, 4.27, 25.28], [1.98, 1.42, 25.33], [1.98, 4.27, 25.5], [0.0, 2.84, 26.78], [0.0, 0.0, 26.78], [1.98, 1.41, 28.08], [1.98, 4.28, 28.24], [0.0, 1.42, 28.27], [0.01, 2.89, 29.47], [3.96, 5.64, 29.48], [1.98, 4.23, 30.84], [0.0, 4.27, 31.17], [3.95, 2.8, 32.26], [0.02, 5.64, 32.4], [1.99, 1.37, 31.79], [0.0, 9.95, 8.13], [1.98, 8.55, 7.63], [1.98, 5.66, 7.64], [1.98, 7.11, 8.75], [0.0, 7.11, 9.11], [1.97, 8.51, 10.47], [1.98, 5.72, 10.48], [1.98, 9.96, 11.7], [0.01, 7.11, 11.71], [0.0, 9.96, 11.91], [1.98, 8.53, 13.19], [1.98, 5.69, 13.19], [3.95, 7.11, 14.47], [3.95, 9.96, 14.64], [1.98, 7.11, 14.69], [1.98, 8.58, 15.89], [1.98, 11.33, 15.89], [3.95, 9.96, 17.25], [1.98, 9.96, 17.54], [1.98, 8.6, 18.81], [1.98, 11.32, 18.81], [3.95, 7.11, 18.98], [1.98, 9.96, 20.99], [0.0, 8.47, 21.16], [0.0, 5.75, 21.16], [0.0, 7.11, 22.43], [1.98, 7.11, 22.72], [3.95, 8.49, 24.08], [3.95, 5.74, 24.08], [0.0, 9.96, 25.28], [1.98, 7.11, 25.33], [1.98, 9.96, 25.5], [0.0, 8.53, 26.78], [0.0, 5.69, 26.78], [1.98, 7.12, 28.07], [1.98, 9.95, 28.26], [3.95, 7.11, 28.29], [3.95, 8.6, 29.47], [3.95, 11.39, 29.54], [1.97, 9.97, 30.87], [3.96, 9.89, 31.2], [3.94, 8.51, 32.42], [3.94, 11.32, 32.36], [1.98, 7.07, 32.69], [0.0, 15.64, 8.13], [1.98, 14.24, 7.63], [1.98, 11.35, 7.64], [1.98, 12.8, 8.75], [0.0, 12.8, 9.11], [1.97, 14.2, 10.47], [1.98, 11.41, 10.48], [1.98, 15.65, 11.7], [0.01, 12.8, 11.71], [0.0, 15.65, 11.91], [1.98, 14.22, 13.19], [1.98, 11.38, 13.19], [3.95, 12.8, 14.47], [3.95, 15.65, 14.64], [1.98, 12.8, 14.69], [1.98, 14.27, 15.89], [1.98, 17.02, 15.89], [3.95, 15.65, 17.25], [1.98, 15.65, 17.54], [1.98, 14.29, 18.81], [1.98, 17.01, 18.81], [3.95, 12.8, 18.98], [1.98, 15.65, 20.99], [0.0, 14.16, 21.16], [0.0, 11.44, 21.16], [0.0, 12.8, 22.43], [1.98, 12.8, 22.72], [3.95, 14.18, 24.08], [3.95, 11.43, 24.08], [0.0, 15.65, 25.28], [1.98, 12.8, 25.33], [1.98, 15.65, 25.5], [0.0, 14.22, 26.78], [0.0, 11.38, 26.78], [1.98, 12.79, 28.08], [1.98, 15.66, 28.25], [3.95, 12.8, 28.27], [3.95, 14.27, 29.47], [0.0, 17.03, 29.49], [1.98, 15.63, 30.85], [3.96, 15.67, 31.17], [0.01, 14.16, 32.23], [3.94, 16.99, 32.45], [1.97, 12.75, 31.76], [0.0, 21.32, 8.13], [1.98, 19.93, 7.63], [1.98, 17.04, 7.64], [1.98, 18.49, 8.75], [0.0, 18.49, 9.11], [1.97, 19.89, 10.47], [1.98, 17.1, 10.48], [1.98, 21.34, 11.7], [0.01, 18.49, 11.71], [0.0, 21.34, 11.91], [1.98, 19.91, 13.19], [1.98, 17.07, 13.19], [3.95, 18.49, 14.47], [3.95, 21.34, 14.64], [1.98, 18.49, 14.69], [1.98, 19.96, 15.89], [1.98, 22.71, 15.89], [3.95, 21.34, 17.25], [1.98, 21.34, 17.54], [1.98, 19.97, 18.81], [1.98, 22.7, 18.81], [3.95, 18.49, 18.98], [1.98, 21.34, 20.99], [0.0, 19.85, 21.16], [0.0, 17.13, 21.16], [0.0, 18.49, 22.43], [1.98, 18.49, 22.72], [3.95, 19.86, 24.08], [3.95, 17.12, 24.08], [0.0, 21.34, 25.28], [1.98, 18.49, 25.33], [1.98, 21.34, 25.5], [0.0, 19.91, 26.78], [0.0, 17.07, 26.78], [1.98, 18.49, 28.07], [1.98, 21.33, 28.25], [3.96, 18.49, 28.28], [0.01, 19.99, 29.46], [0.01, 0.01, 29.54], [1.99, 21.36, 30.86], [0.01, 21.27, 31.19], [0.02, 19.88, 32.38], [0.03, 22.7, 32.36], [1.99, 18.45, 32.69], [3.22, 19.47, 59.59], [1.23, 22.33, 59.42], [1.24, 17.66, 59.41], [1.23, 12.94, 59.4], [3.21, 14.78, 59.16], [3.22, 20.18, 57.24], [1.24, 22.03, 57.0], [1.24, 17.29, 57.01], [1.24, 12.63, 56.98], [3.22, 15.48, 56.77], [1.25, 19.34, 54.24], [3.22, 22.22, 53.99], [3.22, 17.53, 53.98], [3.22, 12.85, 53.97], [1.24, 14.67, 53.71], [1.25, 20.04, 51.85], [3.22, 21.86, 51.57], [3.22, 17.18, 51.56], [3.22, 12.48, 51.55], [1.24, 15.37, 51.31], [3.22, 19.23, 48.8], [1.24, 22.11, 48.55], [1.25, 17.42, 48.54], [1.24, 12.74, 48.53], [3.22, 14.56, 48.27], [3.22, 19.93, 46.4], [1.24, 21.75, 46.13], [1.24, 17.07, 46.12], [1.24, 12.37, 46.11], [3.22, 15.26, 45.87], [1.25, 19.11, 43.36], [3.22, 22.0, 43.11], [3.22, 17.31, 43.1], [3.22, 12.62, 43.09], [1.24, 14.45, 42.83], [1.25, 19.82, 40.96], [3.22, 21.64, 40.69], [3.22, 16.95, 40.68], [3.22, 12.26, 40.67], [1.24, 15.15, 40.42], [3.21, 18.99, 37.87], [1.13, 21.82, 37.53], [1.24, 17.17, 37.71], [1.41, 12.4, 37.64], [3.28, 14.27, 37.45], [3.14, 19.65, 35.46], [0.87, 21.59, 35.09], [1.26, 16.75, 35.33], [1.3, 12.17, 35.18], [3.25, 14.95, 35.08], [1.24, 8.09, 59.59], [3.21, 10.95, 59.42], [3.22, 6.28, 59.41], [3.21, 1.56, 59.4], [1.23, 3.4, 59.16], [1.24, 8.8, 57.24], [3.21, 10.65, 57.0], [3.22, 5.91, 57.01], [3.22, 1.25, 56.98], [1.24, 4.1, 56.77], [3.22, 7.96, 54.24], [1.24, 10.85, 53.99], [1.25, 6.15, 53.98], [1.24, 1.47, 53.97], [3.22, 3.3, 53.71], [3.22, 8.67, 51.85], [1.24, 10.49, 51.57], [1.24, 5.8, 51.56], [1.24, 1.11, 51.55], [3.22, 3.99, 51.31], [1.25, 7.85, 48.8], [3.22, 10.73, 48.55], [3.22, 6.04, 48.54], [3.22, 1.36, 48.53], [1.24, 3.18, 48.27], [1.25, 8.55, 46.4], [3.22, 10.37, 46.13], [3.22, 5.69, 46.12], [3.22, 0.99, 46.11], [1.24, 3.88, 45.87], [3.22, 7.73, 43.36], [1.24, 10.62, 43.11], [1.25, 5.93, 43.1], [1.24, 1.25, 43.09], [3.22, 3.07, 42.83], [3.22, 8.44, 40.96], [1.24, 10.26, 40.69], [1.24, 5.58, 40.68], [1.24, 0.88, 40.67], [3.22, 3.77, 40.42], [1.23, 7.6, 37.88], [3.3, 10.45, 37.56], [3.2, 5.78, 37.7], [3.01, 1.02, 37.63], [1.15, 2.9, 37.41], [1.3, 8.3, 35.48], [3.49, 10.21, 35.11], [3.19, 5.41, 35.31], [3.13, 0.8, 35.19], [1.19, 3.6, 35.05]], "largest_force_eV_per_A": 0.026}, "run_times": ["structure search with the learned potential PET-MAD and D3 (276 atoms): 953 s on 16 vCPUs (AMD EPYC).", "r²SCAN+rVV10 potentials and edges of a bulk crystal in our DFT code, 2 runs (10 to 22 atoms): 7 s each on 16 vCPUs (AMD EPYC).", "HSE06 band edges of a bulk crystal in our DFT code (22 atoms): 16 s on 60 vCPUs (Intel Xeon).", "HSE06 band edges of a bulk crystal in our DFT code (10 atoms): 13 s on 16 vCPUs (AMD EPYC).", "r²SCAN+rVV10 relaxation of a slab in our DFT code (276 atoms): 1,693 s on 60 vCPUs (Intel Xeon).", "r²SCAN+rVV10 single point of a slab in our DFT code (276 atoms): 694 s on 60 vCPUs (Intel Xeon).", "r²SCAN+rVV10 relaxation of a slab in our DFT code, 2 runs (100 to 176 atoms): 187 to 294 s each on 16 vCPUs (AMD EPYC, Intel Xeon).", "r²SCAN+rVV10 single point of a slab in our DFT code, 2 runs (100 to 176 atoms): 210 to 419 s each on 16 vCPUs (Intel Xeon)."]}